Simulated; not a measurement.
{"formula": "LiCoPtS4", "space_group": "Imma", "property": "effective masses", "method": {"name": "r²SCAN without spin–orbit coupling or phonons, as the bare bands' conductivity masses, averaged over each edge's carriers at 300 K", "program": "The DFT code and BoltzTraP2 26.3.1", "known_error": "We have no test on the edges of a gap that may lie between d levels, whose masses depend strongly on the functional."}, "notes": ["A carrier's mass is the harmonic mean over directions.", "The distance to the next band is the least at one k-point, among the states within 0.1 eV of the edge.", "Spin–orbit coupling on its heavy atoms can change the masses markedly.", "Coordinates of k are in the reciprocal axes of the conventional cell."], "caution": "Some of these results are doubtful; see the notes after them.", "values": {"electron_mass_mₑ": 0.47, "electron_masses_by_direction_mₑ": {"along b": 0.4, "along c": 0.52, "along a": 0.53}, "electron_density_of_states_mass_mₑ": 1.1, "effective_density_of_conduction_states_at_300_K_per_cm3": 3.1e+19, "conduction_bottom_at": "zone-boundary point k = (0.5, 0.5, 0)", "distance_to_the_next_conduction_band_eV": 0.0, "hole_mass_mₑ": 3.0, "hole_masses_by_direction_mₑ": {"along a": 2.6, "along b": 2.8, "along c": 3.9}, "hole_density_of_states_mass_mₑ": 9.2, "effective_density_of_valence_states_at_300_K_per_cm3": 6.9e+20, "valence_top_at": "near k = (0, 0.05, 0.52)", "distance_to_the_next_valence_band_eV": 0.0}, "structure": {"cell": {"a": 6.82, "b": 7.138, "c": 9.866}, "sites": [["Li", "4e", 0, 0.25, 0.6359], ["Co", "4c", 0.25, 0.25, 0.25], ["Pt", "4a", 0, 0, 0], ["S", "8h", 0, 0.0382, 0.2412], ["S", "8i", 0.2299, 0.25, 0.0207]], "relaxed_in": "r²SCAN", "starting_structure": "a guess, made by putting other elements into another crystal's structure, and relaxing or resizing it with learned potentials"}, "ground_state": {"method": "r²SCAN", "program": "dft", "energy_above_hull_meV_per_atom": 0, "magnetic_order": "none"}, "notes_on_the_results": {"notes": ["HSE06 puts the valence top at Γ, so the holes' masses may differ from these.", "The remaining notes are on the crystal's structure and ground state.", "At its size, the gap in r²SCAN is typically 20 to 40% too narrow, by our tests, and can be under half the real one."]}, "run_times": {"this_property": ["r²SCAN single point with band energies, 2 runs (14 atoms, 48 k-points): 9 s (bands at 2 k-points) and 26 s (bands at 46 k-points) on 4 vCPUs (Intel Xeon).", "r²SCAN single point with band energies, 5 runs (14 atoms, 48 k-points): from 16 s (bands at 320 k-points) to 31 s (bands at 224 k-points) on 16 vCPUs (Intel Xeon), summing to 1.9 min.", "BoltzTraP2, band interpolation and Boltzmann transport (14 atoms, 9 bands, 764 irreducible k-points): 21 s on 4 vCPUs (AMD EPYC).", "Together these used 35 vCPU-minutes."]}}